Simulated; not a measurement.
{"material": "Fm-3m PbS(110) on Pbca ZnSb(010)", "family": "junctions of semiconductors and insulators", "design": {"substrate": "ZnSb", "film": "PbS", "fit": 1}, "method": "One abrupt interface between two stoichiometric slabs in vacuum, at 0 K, with the film strained to the substrate. Indices are on the axes of each space group's standard setting. Each crystal was relaxed beforehand in r²SCAN+rVV10 in VASP. The learned potential PET-MAD ranked its faces and endings, and with D3 chose the arrangement, and but for magnetic metals and some other magnets set the film's thinning and inner displacements and each slab's far face, which DFT holds as they are. r²SCAN+rVV10 in our DFT code (PAW, 480 eV, dipole correction) relaxed up to 6 Å on each side of the interface, and the same atoms of each slab alone, for up to three pairs of endings. The values are those of the pair with the highest work of separation less the cost of its two cuts, which is the potential's less what the bare slabs gain in DFT. Band edges are those of the unstrained bulk crystals in HSE06, plus any spin–orbit shift, lined up by the atoms' potentials in each slab's middle, and followed to the interface along any field there. The spin–orbit shifts of PbS are HSE06's own, on that build. They're how far the whole zone's edges move, against the mean potential, when the coupling is turned on. The spin–orbit shifts of ZnSb are from r²SCAN in VASP.", "check_against_measurements": {"summary": "The valence offsets were compared with published measurements on 103 pairs, whatever face was measured, and the conduction offsets on 40, many of them derived from measured gaps. They were 0.91 and 0.93 eV off (root mean square). Half of the valence offsets were within 0.38 eV, but 19 missed by over 1 eV, and the worst by 3.9 eV. Sorted afterwards, those with a face that is said to be made neutral by a partly filled plane, or with a warning of a field, did no better than predicting no change, and those with a gap of over 6 eV were about 1.2 eV off. The work and the dipole are unchecked. About a fifth of the library was added after this comparison: most of its magnets, ordered alloys and semimetals, every crystal of over 24 atoms, and those with Pr, Nd or a noble gas.", "properties": {"valence offset": {"bar": "missed, with a mean error in a change of 0.92 eV, against a bar of 0.35 and 1.76 for predicting no change", "least_change_taken_as_resolved": "0.95 eV"}, "conduction offset": {"bar": "missed, with a mean error in a change of 0.70 eV, against a bar of 0.35 and 1.42 for predicting no change", "least_change_taken_as_resolved": "0.95 eV"}}}, "known_limit": "Our DFT code often warns that a k-mesh, which is shifted off Γ, lacks the crystal's symmetry. For 107 bulk crystals with that warning, the HSE06 gaps were within 0.1 eV of VASP's. Its effect on the slabs is untested.", "warnings": ["Nothing tests how far the two crystals would react in time, or whether this interface could be grown. Other faces, endings or oxygen contents can give very different values."], "caution": "Some of these results are doubtful; see the notes after them.", "substrate": {"formula": "ZnSb", "space_group": "Pbca", "lattice_lengths_A": [6.194, 7.691, 8.097], "face": "(010)", "cells_in_the_ending": 1, "outer_planes_before_relaxing": "Zn₂Sb₂, Zn₂Sb₂ at 1.5 Å", "on_the_relaxed_bare_face": "each element's outermost atom lies at a depth of 0.0 Å for Sb and 0.9 Å for Zn", "hse06_gap_eV": 0.57, "r2scan_rvv10_gap_without_spin_orbit_coupling_eV": 0.43, "spin_orbit_coupling_included": true, "bare_ionisation_energy_eV": 4.56, "bare_electron_affinity_eV": 3.99}, "film": {"formula": "PbS", "space_group": "Fm-3m", "lattice_lengths_A": [5.944, 5.944, 5.944], "face": "(110)", "cells_in_the_ending": 1, "outer_planes_before_relaxing": "PbS, PbS at 2.1 Å", "on_the_relaxed_bare_face": "each element's outermost atom lies at a depth of 0.0 Å for Pb and 0.1 Å for S", "note": "The lattice lengths are the unstrained crystal's, and the bare levels the strained film's.", "hse06_gap_eV": 0.3, "r2scan_rvv10_gap_without_spin_orbit_coupling_eV": 0.59, "spin_orbit_coupling_included": true, "bare_ionisation_energy_eV": 4.68, "bare_electron_affinity_eV": 4.38}, "fit": "2 cells of PbS(110) on 1 of ZnSb(010), with [001] along [100], in 50.2 Å² and 92 atoms; the film is strained by +4.2% and −3.7% in the plane and +0.6% along its normal", "values": {"valence_offset_eV": null, "conduction_offset_eV": null, "work_of_separation_J_per_m2": 0.57, "shortest_distance_across_A": 2.29, "interface_dipole_eV": null, "alignment": null}, "standard_errors": {}, "definitions": {"valence_offset_eV": "The film's valence edge less the substrate's.", "conduction_offset_eV": "The film's conduction edge less the substrate's.", "work_of_separation_J_per_m2": "The energy to part the interface into two relaxed slabs, with the film still strained.", "shortest_distance_across_A": "The shortest distance between an atom of the substrate and one of the film.", "interface_dipole_eV": "How far joining raises the film's levels against the substrate's, from where a common vacuum level puts them."}, "search": ["the learned potential PET-MAD, with D3's dispersion, relaxed 32 placings, and has a work of separation of 0.61 J/m² for this one", "ZnSb ends, before relaxing and in one cell of its face, in Zn₂Sb₂, Zn₂Sb₂ at 1.5 Å", "PbS ends, before relaxing and in one cell of its face, in PbS, PbS at 2.1 Å"], "other_endings": [], "bonding": "shortest distance across 2.29 Å (S–Zn, the film's atom first); contacts within 1.17 times their covalent radii and 0.7 Å of both atoms' shortest: S–Zn 2.0 per nm² at 2.29 Å, S–Sb 2.0 per nm² at 2.51 Å, Pb–Zn 4.0 per nm² at 2.90–2.94 Å, Pb–Sb 4.0 per nm² at 3.32–3.33 Å", "structure": {"cell_A": [[6.194, 0.0, 0.0], [0.0, 8.097, 0.0], [0.0, 0.0, 57.6]], "symbols": "Zn Zn Sb Sb Sb Sb Zn Zn Zn Zn Sb Sb Sb Sb Zn Zn Zn Zn Sb Sb Sb Sb Zn Zn Zn Zn Sb Sb Sb Sb Zn Zn Zn Zn Sb Sb Sb Sb Zn Zn Zn Zn Sb Sb Sb Sb Zn Zn Pb S Pb S Pb S Pb S Pb S Pb S Pb S Pb S Pb S Pb S Pb S Pb S Pb S Pb S Pb S Pb S Pb S Pb S Pb S Pb S Pb S Pb S", "substrate_atoms": 48, "positions_from_the_learned_potential_A": [[2.54, 7.17, 7.57], [5.64, 4.98, 7.57], [0.86, 0.86, 6.61], [3.95, 3.2, 6.61], [5.23, 7.44, 8.19], [2.13, 4.7, 8.19], [3.18, 1.38, 8.36], [0.09, 2.67, 8.37], [0.2, 7.08, 10.56], [3.3, 5.07, 10.55], [2.18, 0.89, 10.77], [5.28, 3.17, 10.77], [3.98, 7.21, 12.02], [0.88, 4.93, 12.02], [5.95, 1.02, 12.18], [2.86, 3.02, 12.18], [2.86, 7.07, 14.41], [5.95, 5.07, 14.41], [0.88, 0.89, 14.58], [3.98, 3.16, 14.58], [5.31, 7.21, 15.86], [2.22, 4.93, 15.86], [3.34, 1.02, 16.03], [0.24, 3.02, 16.03], [0.24, 7.07, 18.26], [3.34, 5.07, 18.26], [2.22, 0.89, 18.43], [5.31, 3.16, 18.43], [3.98, 7.21, 19.71], [0.88, 4.93, 19.71], [5.95, 1.02, 19.88], [2.86, 3.02, 19.88], [2.86, 7.07, 22.11], [5.95, 5.07, 22.11], [0.88, 0.89, 22.27], [3.98, 3.16, 22.27], [5.28, 7.23, 23.51], [2.19, 4.93, 23.56], [3.3, 1.03, 23.7], [0.22, 3.01, 23.7], [0.17, 7.13, 25.88], [3.53, 5.06, 25.84], [2.23, 0.81, 26.12], [5.3, 3.03, 26.12], [4.06, 7.18, 27.39], [0.93, 4.89, 27.14], [6.06, 0.95, 27.62], [2.91, 3.02, 27.52], [3.44, 5.08, 50.99], [6.11, 5.09, 50.89], [0.16, 7.11, 49.02], [3.12, 7.11, 49.13], [3.27, 5.08, 46.68], [0.58, 5.08, 46.64], [0.33, 7.11, 44.61], [3.42, 7.11, 44.61], [3.42, 5.08, 42.49], [0.33, 5.08, 42.49], [0.33, 7.11, 40.38], [3.42, 7.11, 40.38], [3.42, 5.08, 38.27], [0.33, 5.08, 38.27], [0.33, 7.11, 36.15], [3.42, 7.11, 36.15], [3.48, 5.12, 34.02], [0.14, 5.09, 34.05], [0.23, 7.11, 31.81], [3.56, 7.11, 31.83], [3.57, 5.01, 29.71], [0.21, 5.08, 29.58], [3.44, 1.03, 50.99], [6.11, 1.04, 50.89], [0.16, 3.06, 49.02], [3.12, 3.06, 49.13], [3.27, 1.03, 46.68], [0.58, 1.03, 46.64], [0.33, 3.06, 44.61], [3.42, 3.06, 44.61], [3.42, 1.03, 42.49], [0.33, 1.03, 42.49], [0.33, 3.06, 40.38], [3.42, 3.06, 40.38], [3.42, 1.03, 38.27], [0.33, 1.03, 38.27], [0.33, 3.06, 36.15], [3.42, 3.06, 36.15], [3.5, 1.02, 34.0], [0.2, 1.03, 33.92], [0.26, 3.1, 31.88], [3.55, 3.05, 31.88], [3.24, 1.22, 29.76], [0.44, 1.07, 29.82]], "relaxed_positions_A": [[2.54, 7.17, 7.57], [5.64, 4.98, 7.57], [0.86, 0.86, 6.61], [3.95, 3.2, 6.61], [5.23, 7.44, 8.19], [2.13, 4.7, 8.19], [3.18, 1.38, 8.36], [0.09, 2.67, 8.37], [0.2, 7.08, 10.56], [3.3, 5.07, 10.55], [2.18, 0.89, 10.77], [5.28, 3.17, 10.77], [3.98, 7.21, 12.02], [0.88, 4.93, 12.02], [5.95, 1.02, 12.18], [2.86, 3.02, 12.18], [2.86, 7.07, 14.41], [5.95, 5.07, 14.41], [0.88, 0.89, 14.58], [3.98, 3.16, 14.58], [5.31, 7.21, 15.86], [2.22, 4.93, 15.86], [3.34, 1.02, 16.03], [0.24, 3.02, 16.03], [0.24, 7.07, 18.26], [3.34, 5.07, 18.26], [2.22, 0.89, 18.43], [5.31, 3.16, 18.43], [3.98, 7.21, 19.71], [0.88, 4.93, 19.71], [5.95, 1.02, 19.88], [2.86, 3.02, 19.88], [2.86, 7.07, 22.11], [5.95, 5.07, 22.11], [0.88, 0.89, 22.27], [3.98, 3.16, 22.27], [5.3, 7.23, 23.53], [2.21, 4.93, 23.55], [3.31, 1.02, 23.71], [0.24, 3.01, 23.72], [0.15, 7.13, 25.94], [3.5, 5.04, 25.9], [2.23, 0.83, 26.13], [5.3, 3.04, 26.12], [4.03, 7.18, 27.41], [0.95, 4.88, 27.13], [6.03, 0.97, 27.65], [2.94, 2.97, 27.68], [3.45, 5.09, 51.05], [6.13, 5.1, 50.95], [0.17, 7.12, 49.08], [3.14, 7.11, 49.19], [3.29, 5.09, 46.74], [0.59, 5.09, 46.7], [0.34, 7.11, 44.67], [3.44, 7.11, 44.67], [3.44, 5.09, 42.56], [0.34, 5.09, 42.56], [0.34, 7.11, 40.44], [3.44, 7.11, 40.44], [3.44, 5.09, 38.33], [0.34, 5.09, 38.33], [0.34, 7.11, 36.21], [3.44, 7.11, 36.21], [3.47, 5.12, 34.09], [0.25, 5.1, 34.13], [0.24, 7.1, 31.86], [3.5, 7.09, 32.02], [3.61, 4.91, 29.78], [0.3, 5.07, 29.54], [3.45, 1.04, 51.05], [6.13, 1.05, 50.95], [0.17, 3.07, 49.08], [3.14, 3.07, 49.19], [3.29, 1.04, 46.74], [0.59, 1.04, 46.7], [0.34, 3.06, 44.67], [3.44, 3.06, 44.67], [3.44, 1.04, 42.56], [0.34, 1.04, 42.56], [0.34, 3.06, 40.44], [3.44, 3.06, 40.44], [3.44, 1.04, 38.33], [0.34, 1.04, 38.33], [0.34, 3.06, 36.21], [3.44, 3.06, 36.21], [3.47, 1.0, 34.03], [0.3, 1.03, 33.9], [0.3, 3.11, 31.92], [3.51, 3.07, 31.93], [3.24, 1.14, 29.91], [0.36, 1.08, 29.88]], "largest_force_eV_per_A": 0.05}, "notes_on_the_results": {"warnings": ["Spin–orbit coupling may close or invert PbS's gap, so its edges may be out by a few tenths of an eV.", "The comparison with measurements had no search of the whole zone, and took every spin–orbit shift from r²SCAN, so it doesn't test how the edges of ZnSb and PbS are found here."], "why_null": "Values of valence_offset_eV, conduction_offset_eV, interface_dipole_eV and alignment that aren't known to be sound are left out."}, "run_times": ["structure search with the learned potential PET-MAD and D3 (92 atoms): 144 s on 16 vCPUs (AMD EPYC).", "r²SCAN+rVV10 potentials and edges of a bulk crystal in our DFT code, 2 runs (2 to 16 atoms): 5 to 7 s each on 16 vCPUs (AMD EPYC).", "HSE06 band edges of a bulk crystal in our DFT code, 2 runs (2 to 16 atoms): 8 to 23 s each on 16 vCPUs (AMD EPYC).", "r²SCAN+rVV10 relaxation of a slab in our DFT code, 3 runs (44 to 92 atoms): 36 to 176 s each on 16 vCPUs (AMD EPYC).", "r²SCAN+rVV10 single point of a slab in our DFT code, 3 runs (44 to 92 atoms): 26 to 140 s each on 16 vCPUs (AMD EPYC).", "HSE06 band edges of ZnSb, at listed points and over the zone, in our DFT code (16 atoms): 21 s on 16 vCPUs (AMD EPYC).", "HSE06 band edges of PbS, at listed points and over the zone, in our DFT code (2 atoms): 9 s on 16 vCPUs (AMD EPYC).", "HSE06 band edges of PbS over the zone, without and with spin–orbit coupling, each started from r²SCAN, in our DFT code (2 atoms): 54 s on 16 vCPUs (Intel Xeon)."]}